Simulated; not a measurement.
{"material": "Fm-3m K₂Te(110) on Fm-3m Rb₂SnCl₆(110)", "family": "junctions of semiconductors and insulators", "design": {"substrate": "Rb2SnCl6", "film": "K2Te", "fit": 1}, "method": "One abrupt interface between two stoichiometric slabs in vacuum, at 0 K, with the film strained to the substrate. Indices are on the axes of each space group's standard setting. Each crystal was relaxed beforehand in r²SCAN+rVV10 in VASP. The learned potential PET-MAD ranked its faces and endings, and with D3 chose the arrangement, and but for magnetic metals and some other magnets set the film's thinning and inner displacements and each slab's far face, which DFT holds as they are. r²SCAN+rVV10 in our DFT code (PAW, 480 eV, dipole correction) relaxed up to 6 Å on each side of the interface, and the same atoms of each slab alone, for up to three pairs of endings. The values are those of the pair with the highest work of separation less the cost of its two cuts, which is the potential's less what the bare slabs gain in DFT. Band edges are those of the unstrained bulk crystals in HSE06, plus any spin–orbit shift from r²SCAN in VASP, lined up by the atoms' potentials in each slab's middle, and followed to the interface along any field there.", "check_against_measurements": {"summary": "The valence offsets were compared with published measurements on 103 pairs, whatever face was measured, and the conduction offsets on 40, many of them derived from measured gaps. They were 0.91 and 0.93 eV off (root mean square). Half of the valence offsets were within 0.38 eV, but 19 missed by over 1 eV, and the worst by 3.9 eV. Sorted afterwards, those with a face that is said to be made neutral by a partly filled plane, or with a warning of a field, did no better than predicting no change, and those with a gap of over 6 eV were about 1.2 eV off. The work and the dipole are unchecked. About a fifth of the library was added after this comparison: most of its magnets, ordered alloys and semimetals, every crystal of over 24 atoms, and those with Pr, Nd or a noble gas.", "properties": {"valence offset": {"bar": "missed, with a mean error in a change of 0.92 eV, against a bar of 0.35 and 1.76 for predicting no change", "least_change_taken_as_resolved": "0.95 eV"}, "conduction offset": {"bar": "missed, with a mean error in a change of 0.70 eV, against a bar of 0.35 and 1.42 for predicting no change", "least_change_taken_as_resolved": "0.95 eV"}}}, "known_limit": "Our DFT code often warns that a k-mesh, which is shifted off Γ, lacks the crystal's symmetry. For 107 bulk crystals with that warning, the HSE06 gaps were within 0.1 eV of VASP's. Its effect on the slabs is untested.", "warnings": ["Nothing tests how far the two crystals would react in time, or whether this interface could be grown. Other faces, endings or oxygen contents can give very different values."], "caution": "Some of these results are doubtful; see the notes after them.", "substrate": {"formula": "Rb2SnCl6", "space_group": "Fm-3m", "lattice_lengths_A": [10.023, 10.023, 10.023], "face": "(110)", "cells_in_the_ending": 1, "outer_planes_before_relaxing": "Cl₂, Rb₂SnCl₂ at 1.7 Å (the cut goes through a plane of Cl₄, and leaves it partly filled, with Cl₂)", "on_the_relaxed_bare_face": "each element's outermost atom lies at a depth of 0.0 Å for Cl, 1.6 Å for Sn and 1.8 Å for Rb", "hse06_gap_eV": 3.78, "r2scan_rvv10_gap_without_spin_orbit_coupling_eV": 2.93, "spin_orbit_coupling_included": true, "bare_ionisation_energy_eV": 8.23, "bare_electron_affinity_eV": 4.45}, "film": {"formula": "K2Te", "space_group": "Fm-3m", "lattice_lengths_A": [8.131, 8.131, 8.131], "face": "(110)", "cells_in_the_ending": 1, "outer_planes_before_relaxing": "K₂Te, K₂Te at 2.9 Å", "on_the_relaxed_bare_face": "each element's outermost atom lies at a depth of 0.0 Å for K and 0.1 Å for Te", "note": "The lattice lengths are the unstrained crystal's, and the bare levels the strained film's.", "hse06_gap_eV": 2.78, "r2scan_rvv10_gap_without_spin_orbit_coupling_eV": 2.53, "spin_orbit_coupling_included": true, "bare_ionisation_energy_eV": 4.56, "bare_electron_affinity_eV": 1.77}, "fit": "3 cells of K₂Te(110) on 2 of Rb₂SnCl₆(110), with [1-1-2] along [001], in 142.1 Å² and 171 atoms; the film is strained by +0.6% and +0.6% in the plane and −0.4% along its normal", "values": {"valence_offset_eV": 2.99, "conduction_offset_eV": 2.0, "work_of_separation_J_per_m2": 0.18, "shortest_distance_across_A": 3.1, "interface_dipole_eV": -0.68, "alignment": "staggered (type II), with the lower conduction edge in Rb₂SnCl₆ and the higher valence edge in K₂Te"}, "standard_errors": {}, "definitions": {"valence_offset_eV": "The film's valence edge less the substrate's.", "conduction_offset_eV": "The film's conduction edge less the substrate's.", "work_of_separation_J_per_m2": "The energy to part the interface into two relaxed slabs, with the film still strained.", "shortest_distance_across_A": "The shortest distance between an atom of the substrate and one of the film.", "interface_dipole_eV": "How far joining raises the film's levels against the substrate's, from where a common vacuum level puts them."}, "search": ["the learned potential PET-MAD, with D3's dispersion, relaxed 32 placings, and has a work of separation of 0.26 J/m² for this one", "Rb₂SnCl₆ ends, before relaxing and in one cell of its face, in Cl₂, Rb₂SnCl₂ at 1.7 Å (the cut goes through a plane of Cl₄, and leaves it partly filled, with Cl₂)", "K₂Te ends, before relaxing and in one cell of its face, in K₂Te, K₂Te at 2.9 Å"], "other_endings": [], "bonding": "shortest distance across 3.10 Å (K–Cl, the film's atom first); contacts within 1.17 times their covalent radii and 0.7 Å of both atoms' shortest: K–Cl 4.9 per nm² at 3.10–3.39 Å, Te–Rb 1.4 per nm² at 3.75–3.90 Å", "structure": {"cell_A": [[0.0, 10.023, 0.0], [-14.174, 0.0, 0.0], [0.0, 0.0, 53.76]], "symbols": "Cl Cl Rb Rb Sn Cl Cl Cl Cl Cl Cl Rb Rb Sn Cl Cl Cl Cl Cl Cl Rb Rb Sn Cl Cl Cl Cl Cl Cl Rb Rb Sn Cl Cl Cl Cl Cl Cl Rb Rb Sn Cl Cl Cl Cl Cl Cl Rb Rb Sn Cl Cl Cl Cl Cl Cl Rb Rb Sn Cl Cl Cl Cl Cl Cl Rb Rb Sn Cl Cl Cl Cl Cl Cl Rb Rb Sn Cl Cl Cl Cl Cl Cl Rb Rb Sn Cl Cl Cl Cl Cl Cl Rb Rb Sn Cl Cl Cl Cl Cl Cl Rb Rb Sn Cl Cl Cl Cl K K Te K K Te K K Te K K Te K K Te K K Te K K Te K K Te K K Te K K Te K K Te K K Te K K Te K K Te K K Te K K Te K K Te K K Te K K Te K K Te K K Te", "substrate_atoms": 108, "positions_from_the_learned_potential_A": [[-5.33, 5.02, 6.74], [-1.76, 5.01, 6.74], [-7.09, 7.34, 8.59], [-7.09, 2.68, 8.58], [-3.55, 5.01, 8.37], [-3.55, 2.56, 8.44], [-3.54, 7.46, 8.44], [-1.85, 5.01, 10.18], [-5.24, 5.01, 10.18], [-1.71, 0.0, 10.23], [-5.38, 10.02, 10.23], [-3.54, 2.52, 11.97], [-3.54, 7.5, 11.97], [-7.09, 0.0, 11.99], [-7.09, 7.58, 12.0], [-7.08, 2.45, 12.0], [-5.36, 10.02, 13.71], [-1.73, 10.02, 13.71], [-5.27, 5.01, 13.8], [-1.82, 5.01, 13.8], [-7.09, 7.52, 15.52], [-7.09, 2.51, 15.52], [-3.54, 5.01, 15.52], [-3.54, 2.57, 15.52], [-3.54, 7.45, 15.52], [-1.82, 5.01, 17.25], [-5.27, 5.01, 17.25], [-1.73, 10.02, 17.34], [-5.36, 10.02, 17.34], [-3.54, 2.51, 19.07], [-3.54, 7.52, 19.07], [-7.09, 0.0, 19.07], [-7.09, 7.58, 19.07], [-7.09, 2.44, 19.07], [-5.36, 0.0, 20.79], [-1.73, 0.0, 20.79], [-5.27, 5.01, 20.88], [-1.82, 5.01, 20.88], [-7.05, 7.53, 22.52], [-7.1, 2.52, 22.51], [-3.54, 5.0, 22.6], [-3.56, 2.54, 22.59], [-3.51, 7.44, 22.68], [-1.81, 4.92, 24.37], [-5.25, 5.0, 24.38], [-1.73, 10.02, 24.54], [-5.37, 0.05, 24.35], [-3.54, 2.47, 25.93], [-3.49, 7.46, 26.18], [-7.07, 0.07, 26.1], [-7.03, 7.64, 26.26], [-7.16, 2.54, 26.2], [-5.23, 0.23, 27.71], [-1.77, 10.01, 28.03], [-12.41, 5.02, 6.74], [-8.85, 5.01, 6.74], [-14.17, 7.34, 8.59], [-0.0, 2.68, 8.58], [-10.63, 5.01, 8.37], [-10.64, 2.56, 8.44], [-10.63, 7.46, 8.44], [-8.94, 5.01, 10.18], [-12.33, 5.01, 10.18], [-8.8, 0.0, 10.23], [-12.47, 10.02, 10.23], [-10.63, 2.52, 11.97], [-10.63, 7.5, 11.97], [-14.17, 0.0, 11.99], [-0.01, 7.58, 12.0], [-14.17, 2.45, 12.0], [-12.45, 10.02, 13.71], [-8.81, 10.02, 13.71], [-12.36, 5.01, 13.8], [-8.9, 5.01, 13.8], [0.0, 7.52, 15.52], [0.0, 2.51, 15.52], [-10.63, 5.01, 15.52], [-10.63, 2.57, 15.52], [-10.63, 7.45, 15.52], [-8.9, 5.01, 17.25], [-12.36, 5.01, 17.25], [-8.81, 10.02, 17.34], [-12.45, 10.02, 17.34], [-10.63, 2.51, 19.07], [-10.63, 7.52, 19.07], [0.0, 0.0, 19.07], [0.0, 7.58, 19.07], [0.0, 2.44, 19.07], [-12.45, 0.0, 20.79], [-8.81, 0.0, 20.79], [-12.36, 5.01, 20.88], [-8.9, 5.01, 20.88], [-0.02, 7.51, 22.53], [-14.17, 2.49, 22.53], [-10.63, 5.02, 22.6], [-10.64, 2.57, 22.67], [-10.64, 7.47, 22.57], [-8.91, 5.07, 24.38], [-12.35, 5.04, 24.38], [-8.75, 0.02, 24.31], [-12.46, 10.02, 24.55], [-10.78, 2.54, 26.19], [-10.53, 7.67, 25.82], [-0.02, 9.9, 26.28], [-0.11, 7.45, 26.16], [-14.15, 2.34, 26.43], [-12.47, 9.51, 28.03], [-9.01, 0.11, 27.63], [-8.38, 2.62, 47.02], [-5.82, 6.25, 47.02], [-7.1, 9.45, 46.96], [-3.57, 4.42, 44.21], [-5.91, 1.11, 44.21], [-7.1, 4.44, 44.31], [-8.28, 2.76, 41.39], [-5.92, 6.11, 41.39], [-7.1, 9.45, 41.39], [-3.56, 4.44, 38.53], [-5.92, 1.09, 38.53], [-7.1, 4.44, 38.53], [-8.28, 2.76, 35.67], [-5.92, 6.11, 35.67], [-7.1, 9.45, 35.67], [-3.52, 4.38, 32.67], [-5.78, 1.23, 33.07], [-7.07, 4.38, 32.83], [-8.0, 2.43, 29.75], [-6.07, 6.23, 29.96], [-7.1, 9.28, 30.84], [-13.11, 5.96, 47.02], [-10.54, 9.59, 47.02], [-11.82, 2.76, 46.96], [-8.29, 7.76, 44.21], [-10.63, 4.45, 44.21], [-11.83, 7.78, 44.31], [-13.01, 6.11, 41.39], [-10.65, 9.45, 41.39], [-11.83, 2.76, 41.39], [-8.28, 7.78, 38.53], [-10.65, 4.44, 38.53], [-11.83, 7.78, 38.53], [-13.01, 6.11, 35.67], [-10.65, 9.45, 35.67], [-11.83, 2.76, 35.67], [-8.46, 7.52, 33.16], [-10.62, 4.52, 32.69], [-11.96, 7.81, 32.84], [-13.28, 6.37, 29.45], [-10.44, 9.75, 30.38], [-11.55, 3.08, 29.88], [-3.66, 9.3, 47.02], [-1.09, 2.91, 47.02], [-2.37, 6.1, 46.96], [-13.02, 1.08, 44.21], [-1.18, 7.79, 44.21], [-2.38, 1.1, 44.31], [-3.56, 9.45, 41.39], [-1.2, 2.76, 41.39], [-2.38, 6.11, 41.39], [-13.01, 1.09, 38.53], [-1.2, 7.78, 38.53], [-2.38, 1.09, 38.53], [-3.56, 9.45, 35.67], [-1.2, 2.76, 35.67], [-2.38, 6.11, 35.67], [-12.99, 1.2, 32.71], [-1.22, 7.71, 32.7], [-2.27, 1.1, 32.83], [-3.74, 9.23, 30.28], [-0.87, 2.71, 29.62], [-2.58, 5.93, 29.78]], "relaxed_positions_A": [[-5.33, 5.02, 6.74], [-1.76, 5.01, 6.74], [-7.09, 7.34, 8.59], [-7.09, 2.68, 8.58], [-3.55, 5.01, 8.37], [-3.55, 2.56, 8.44], [-3.54, 7.46, 8.44], [-1.85, 5.01, 10.18], [-5.24, 5.01, 10.18], [-1.71, 0.0, 10.23], [-5.38, 10.02, 10.23], [-3.54, 2.52, 11.97], [-3.54, 7.5, 11.97], [-7.09, 0.0, 11.99], [-7.09, 7.58, 12.0], [-7.08, 2.45, 12.0], [-5.36, 10.02, 13.71], [-1.73, 10.02, 13.71], [-5.27, 5.01, 13.8], [-1.82, 5.01, 13.8], [-7.09, 7.52, 15.52], [-7.09, 2.51, 15.52], [-3.54, 5.01, 15.52], [-3.54, 2.57, 15.52], [-3.54, 7.45, 15.52], [-1.82, 5.01, 17.25], [-5.27, 5.01, 17.25], [-1.73, 10.02, 17.34], [-5.36, 10.02, 17.34], [-3.54, 2.51, 19.07], [-3.54, 7.52, 19.07], [-7.09, 0.0, 19.07], [-7.09, 7.58, 19.07], [-7.09, 2.44, 19.07], [-5.36, 0.0, 20.79], [-1.73, 0.0, 20.79], [-5.27, 5.01, 20.88], [-1.82, 5.01, 20.88], [-7.05, 7.53, 22.58], [-7.1, 2.52, 22.57], [-3.54, 5.0, 22.61], [-3.55, 2.55, 22.58], [-3.52, 7.45, 22.65], [-1.8, 4.94, 24.36], [-5.26, 5.0, 24.37], [-1.73, 10.01, 24.49], [-5.37, 0.04, 24.35], [-3.52, 2.46, 25.94], [-3.47, 7.48, 26.2], [-7.07, 0.07, 26.11], [-7.04, 7.63, 26.25], [-7.13, 2.54, 26.15], [-5.22, 0.22, 27.71], [-1.78, 10.02, 27.99], [-12.41, 5.02, 6.74], [-8.85, 5.01, 6.74], [-14.17, 7.34, 8.59], [-0.0, 2.68, 8.58], [-10.63, 5.01, 8.37], [-10.64, 2.56, 8.44], [-10.63, 7.46, 8.44], [-8.94, 5.01, 10.18], [-12.33, 5.01, 10.18], [-8.8, 0.0, 10.23], [-12.47, 10.02, 10.23], [-10.63, 2.52, 11.97], [-10.63, 7.5, 11.97], [-14.17, 0.0, 11.99], [-0.01, 7.58, 12.0], [-14.17, 2.45, 12.0], [-12.45, 10.02, 13.71], [-8.81, 10.02, 13.71], [-12.36, 5.01, 13.8], [-8.9, 5.01, 13.8], [0.0, 7.52, 15.52], [0.0, 2.51, 15.52], [-10.63, 5.01, 15.52], [-10.63, 2.57, 15.52], [-10.63, 7.45, 15.52], [-8.9, 5.01, 17.25], [-12.36, 5.01, 17.25], [-8.81, 10.02, 17.34], [-12.45, 10.02, 17.34], [-10.63, 2.51, 19.07], [-10.63, 7.52, 19.07], [0.0, 0.0, 19.07], [0.0, 7.58, 19.07], [0.0, 2.44, 19.07], [-12.45, 0.0, 20.79], [-8.81, 0.0, 20.79], [-12.36, 5.01, 20.88], [-8.9, 5.01, 20.88], [-0.01, 7.51, 22.59], [-14.17, 2.48, 22.6], [-10.63, 5.02, 22.61], [-10.63, 2.57, 22.65], [-10.64, 7.47, 22.57], [-8.9, 5.07, 24.37], [-12.35, 5.04, 24.38], [-8.74, 0.01, 24.31], [-12.45, 10.01, 24.51], [-10.78, 2.51, 26.17], [-10.53, 7.66, 25.86], [-0.01, 9.9, 26.26], [-0.09, 7.45, 26.12], [-14.15, 2.35, 26.36], [-12.47, 9.56, 28.0], [-9.0, 0.14, 27.65], [-8.39, 2.61, 46.99], [-5.82, 6.24, 46.99], [-7.1, 9.44, 46.92], [-3.57, 4.41, 44.17], [-5.91, 1.11, 44.17], [-7.11, 4.43, 44.27], [-8.29, 2.76, 41.36], [-5.93, 6.1, 41.36], [-7.11, 9.44, 41.36], [-3.56, 4.43, 38.49], [-5.93, 1.09, 38.49], [-7.11, 4.43, 38.49], [-8.29, 2.76, 35.63], [-5.93, 6.1, 35.63], [-7.11, 9.44, 35.63], [-3.53, 4.4, 32.65], [-5.75, 1.24, 33.08], [-7.09, 4.38, 32.74], [-8.03, 2.47, 29.8], [-6.11, 6.19, 29.9], [-7.11, 9.29, 30.81], [-13.11, 5.95, 46.99], [-10.55, 9.58, 46.99], [-11.83, 2.76, 46.92], [-8.3, 7.75, 44.17], [-10.64, 4.45, 44.17], [-11.83, 7.77, 44.27], [-13.01, 6.1, 41.36], [-10.65, 9.44, 41.36], [-11.83, 2.76, 41.36], [-8.29, 7.77, 38.49], [-10.65, 4.43, 38.49], [-11.83, 7.77, 38.49], [-13.01, 6.1, 35.63], [-10.65, 9.44, 35.63], [-11.83, 2.76, 35.63], [-8.49, 7.5, 33.16], [-10.64, 4.51, 32.71], [-11.97, 7.8, 32.73], [-13.29, 6.37, 29.49], [-10.46, 9.77, 30.36], [-11.55, 3.13, 29.79], [-3.66, 9.29, 46.99], [-1.1, 2.9, 46.99], [-2.38, 6.1, 46.92], [-13.02, 1.07, 44.17], [-1.19, 7.79, 44.17], [-2.38, 1.09, 44.27], [-3.56, 9.44, 41.36], [-1.2, 2.76, 41.36], [-2.38, 6.1, 41.36], [-13.01, 1.09, 38.49], [-1.2, 7.77, 38.49], [-2.38, 1.09, 38.49], [-3.56, 9.44, 35.63], [-1.2, 2.76, 35.63], [-2.38, 6.1, 35.63], [-12.99, 1.21, 32.71], [-1.24, 7.7, 32.69], [-2.26, 1.1, 32.72], [-3.74, 9.21, 30.26], [-0.88, 2.71, 29.61], [-2.62, 5.91, 29.66]], "largest_force_eV_per_A": 0.014}, "notes_on_the_results": {"warnings": ["Rb₂SnCl₆'s bare levels, and so the dipole, are those of its partly filled plane, and may be far from a real surface's. So may the line-up, where the crystals hardly bond.", "The joined cell has next to no gap in r²SCAN, so the offsets depend on how the states there are filled."]}, "run_times": ["structure search with the learned potential PET-MAD and D3 (171 atoms): 321 s on 16 vCPUs (Intel Xeon).", "r²SCAN+rVV10 potentials and edges of a bulk crystal in our DFT code, 2 runs (3 to 9 atoms): 7 to 10 s each on 16 vCPUs (AMD EPYC).", "HSE06 band edges of a bulk crystal in our DFT code, 2 runs (3 to 9 atoms): 6 to 7 s each on 16 vCPUs (AMD EPYC).", "r²SCAN+rVV10 relaxation of a slab in our DFT code, 3 runs (63 to 171 atoms): 63 to 1,247 s each on 16 vCPUs (Intel Xeon).", "r²SCAN+rVV10 single point of a slab in our DFT code, 3 runs (63 to 171 atoms): 28 to 264 s each on 16 vCPUs (Intel Xeon)."]}